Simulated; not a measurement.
{"formula": "LaInOSe2", "space_group": "Aem2", "property": "elastic stiffness", "method": {"name": "r²SCAN, from the stresses under small strains with the atoms relaxed, at 0 K", "program": "dft", "known_error": "In our tests of r²SCAN on semiconductors and insulators without moments, the bulk modulus was typically 6% from the measured one (167 crystals), and the shear modulus 4%, mostly too high (57)."}, "notes": ["The remaining notes are on the crystal's structure and ground state.", "The gap in r²SCAN is typically 20 to 30% too narrow, by our tests."], "caution": "Some of these results are doubtful; see the notes after them.", "structure": {"cell": {"a": 13.417, "b": 5.831, "c": 5.927}, "sites": [["La", "4c", 0.0899, 0.25, 0], ["In", "4c", 0.3907, 0.25, 0.4379], ["O", "4a", 0, 0, 0.2483], ["Se", "4c", 0.2059, 0.25, 0.5009], ["Se", "4c", 0.4134, 0.25, 0.9843]], "relaxed_in": "r²SCAN", "starting_structure": "a guess, made by putting other elements into another crystal's structure, and relaxing or resizing it with learned potentials"}, "values": {"bulk_modulus_GPa": null, "shear_modulus_GPa": null, "young_modulus_GPa": null, "poisson_ratio": null, "elastically_stable": null, "elastic_constants_GPa": null, "density_g_per_cm3": 6.13}, "ground_state": {"method": "r²SCAN", "program": "dft", "energy_above_hull_meV_per_atom": 0, "magnetic_order": "none"}, "notes_on_the_results": {"notes": ["A strain of about 1% moves atoms by up to 0.28 Å, too far for the stresses to be taken as linear in it, so there are no reliable elastic constants. The crystal is very soft along that motion, or unstable. Atoms of the site In move furthest, one of them roughly along b, under the strain ε₃ = −1%, ε₆ = +1.5% (x along a and y in the plane of a and b).", "A linear fit to the stresses all the same gives, in GPa, C₁₁ = 97.7, C₁₂ = 44.3, C₁₃ = 40.8, C₂₂ = 127, C₂₃ = 38.5, C₃₃ = 93.3, C₄₄ = 23.7, C₅₅ = 26.7, C₆₆ = 10.4 (atoms relaxed under strains of about 1%, x along a and y in the plane of a and b). Hill's mean of those gives a bulk modulus of 62.3 GPa and a shear modulus of 23.0 GPa. These numbers may be far off, and don't count as results."]}, "run_times": {"this_property": ["r²SCAN relaxation in a fixed cell for the elastic constants, 6 runs (10 atoms, 100 k-points): from 24 s (5 steps) to 71 s (7 steps) on 16 vCPUs (AMD EPYC), summing to 4.0 min."]}}